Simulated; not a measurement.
{"material": "Pbcn W₂C(010) on Fm-3m Be₂C(111)", "family": "metals on semiconductors and insulators", "design": {"substrate": "Be2C", "film": "W2C", "fit": 1}, "method": "One abrupt interface between two stoichiometric slabs in vacuum, at 0 K, with the film strained to the substrate. Indices are on the axes of each space group's standard setting. Each crystal was relaxed beforehand in r²SCAN+rVV10 in VASP. The learned potential PET-MAD ranked its faces and endings, and with D3 chose the arrangement, and but for magnetic metals and some other magnets set the film's thinning and inner displacements and each slab's far face, which DFT holds as they are. r²SCAN+rVV10 in our DFT code (PAW, 480 eV, dipole correction) relaxed up to 6 Å on each side of the interface, and the same atoms of each slab alone, for up to three pairs of endings. The values are those of the pair whose joined cell has the lowest energy in that DFT, once their unlike far faces are allowed for. The joined cells have the same atoms, and what one far face costs more than another is taken from single points of the same method, on slabs as wide as one repeat of the ending, which have those far faces, as the potential relaxed them, under the same top. Band edges are those of the unstrained bulk crystals in HSE06, plus any spin–orbit shift, lined up by the atoms' potentials in each slab's middle, and followed to the interface along any field there.", "check_against_measurements": {"summary": "The barriers were compared with published measurements on 249 pairs, whatever face was measured and with a pair's two barriers related by its measured gap, and were 0.45 eV off for electrons and 0.53 for holes (root mean square), with the largest misses on wide gaps. Their differences between two substrates under one metal beat predicting none, though for electrons only narrowly without the gaps of over 5 eV, but those between two metals on one substrate didn't: they were 0.44 eV off against 0.38, though 70% of those measured at 0.2 eV or more had the right sign. The works were compared with those of 62 pairs, mostly from liquid drops on ceramics or glass and then raised by 28% (the median by which the solid metals' calculated surface energies exceed their liquids' measured surface tensions), and were 0.76 J/m² too high on average, most of all on nitrides, SiC and diamond, and their differences were worse than predicting none (1.04 against 0.54 J/m²). The dipole is unchecked. Where two metals' barriers were calculated to differ by 0.65 eV or more, the measured difference was typically a third of that, so a ranking of metals is the calculation's, and may not hold in real contacts. The 25 electron barriers that were calculated at 0.6 eV or less, with 1.5 eV or more for holes, were 0.5 eV too low on average. About a fifth of the library was added after this comparison: most of its magnets, ordered alloys and semimetals, every crystal of over 24 atoms, and those with Pr, Nd or a noble gas. Eleven electron barriers with those metals, seven of them Cr's, were then 0.77 eV off, or 0.43 without Cr on BN, which was 2.2 eV too low. Three more were stopped unfinished.", "properties": {"electron barrier": {"bar": "missed, with an error in a change of substrate of 0.63 eV, against a bar of 0.40 and 1.31 for predicting no change", "least_change_taken_as_resolved": "0.65 eV"}, "hole barrier": {"bar": "missed, with an error in a change of substrate of 0.80 eV, against a bar of 0.40 and 1.71 for predicting no change", "least_change_taken_as_resolved": "0.8 eV"}}, "failed": {"a barrier's change between two metals on one substrate": "an error of 0.44 eV, against a bar of 0.40 and 0.38 for predicting no change", "work of separation": "an error in a change of 1.04 J/m², against a bar of 0.45 and 0.54 for predicting no change"}}, "known_limit": "Against measurements of liquid metals on crystals with a gap, this method's works of separation did worse than predicting no change. They are those of ideal, clean faces, and can be many times the measured ones, above all on diamond, SiC and nitrides. Our DFT code often warns that a k-mesh, which is shifted off Γ, lacks the crystal's symmetry. For 107 bulk crystals with that warning, the HSE06 gaps were within 0.1 eV of VASP's. Its effect on the slabs is untested.", "warnings": ["Nothing tests how far the two crystals would react in time, or whether this interface could be grown. Other faces, endings or oxygen contents can give very different values."], "caution": "Some of these results are doubtful; see the notes after them.", "substrate": {"formula": "Be2C", "space_group": "Fm-3m", "lattice_lengths_A": [4.325, 4.325, 4.325], "face": "(111)", "cells_in_the_ending": 1, "outer_planes_before_relaxing": "Be, C at 0.6 Å, Be at 1.2 Å, Be at 2.5 Å", "on_the_relaxed_bare_face": "each element's outermost atom lies at a depth of 0.0 Å for Be and 0.5 Å for C", "hse06_gap_eV": 1.91, "r2scan_rvv10_gap_without_spin_orbit_coupling_eV": 1.5, "spin_orbit_coupling_included": false, "bare_ionisation_energy_eV": 3.89, "bare_electron_affinity_eV": 1.99}, "film": {"formula": "W2C", "space_group": "Pbcn", "lattice_lengths_A": [4.705, 6.063, 5.194], "face": "(010)", "cells_in_the_ending": 1, "outer_planes_before_relaxing": "W₂C, W₂C at 1.5 Å", "on_the_relaxed_bare_face": "each element's outermost atom lies at a depth of 0.0 Å for C and 0.3 Å for W", "note": "The lattice lengths are the unstrained crystal's, and the bare levels the strained film's.", "bare_work_function_eV": 4.47}, "fit": "2 cells of W₂C(010) on 6 of Be₂C(111), with [001] along [1-21], in 48.6 Å² and 192 atoms; the film is strained by +2.0% and −2.5% in the plane and +0.5% along its normal", "values": {"electron_barrier_eV": 1.19, "hole_barrier_eV": 0.72, "work_of_separation_J_per_m2": 2.49, "shortest_distance_across_A": 1.82, "interface_dipole_eV": 1.3}, "standard_errors": {}, "definitions": {"electron_barrier_eV": "The substrate's conduction edge less the Fermi level.", "hole_barrier_eV": "The Fermi level less the substrate's valence edge.", "work_of_separation_J_per_m2": "The energy to part the interface into two relaxed slabs, with the film still strained.", "shortest_distance_across_A": "The shortest distance between an atom of the substrate and one of the film.", "interface_dipole_eV": "How far joining raises the film's levels against the substrate's, from where a common vacuum level puts them."}, "search": ["the learned potential PET-MAD, with D3's dispersion, relaxed 32 placings of 2 pairs of endings, and has a work of separation of 2.96 J/m² for this one", "Be₂C ends, before relaxing and in one cell of its face, in Be, C at 0.6 Å, Be at 1.2 Å, Be at 2.5 Å", "W₂C ends, before relaxing and in one cell of its face, in W₂C, W₂C at 1.5 Å"], "other_endings": ["in the same DFT with W₂C ending in W₂C, W₂C at 1.6 Å, which ranks 0.19 J/m² behind: electron barrier 1.08 eV, hole barrier 0.83 eV, dipole +1.73 eV and work of separation 2.51 J/m², with a bare work function of 4.79 eV for W₂C and C–Be nearest across (its joined cell's furthest atom, of W, moved 0.31 Å)"], "bonding": "shortest distance across 1.82 Å (C–Be, the film's atom first); contacts within 1.17 times their covalent radii and 0.7 Å of both atoms' shortest: C–Be 4.1 per nm² at 1.82–1.85 Å, W–Be 16.5 per nm² at 2.40–2.82 Å, W–C 8.2 per nm² at 2.45–2.66 Å", "structure": {"cell_A": [[0.0, 5.297, 0.0], [-9.175, 0.0, 0.0], [0.0, 0.0, 44.8]], "symbols": "Be C Be Be C Be Be C Be Be C Be Be C Be Be C Be Be C Be Be C Be Be C Be Be C Be Be C Be Be C Be Be C Be Be C Be Be C Be Be C Be Be C Be Be C Be Be C Be Be C Be Be C Be Be C Be Be C Be Be C Be Be C Be Be C Be Be C Be Be C Be Be C Be Be C Be Be C Be Be C Be Be C Be Be C Be Be C Be Be C Be Be C Be Be C Be Be C Be Be C Be Be C Be Be C Be Be C Be Be C Be Be C Be Be C Be Be C Be Be C Be W W C C W W W W C C W W W W C C W W W W C C W W W W C C W W W W C C W W W W C C W W W W C C W W", "substrate_atoms": 144, "positions_from_the_learned_potential_A": [[-4.59, 0.88, 6.86], [-6.12, 1.77, 7.34], [-3.06, 0.0, 7.96], [-6.12, 1.77, 9.21], [-6.12, 0.0, 9.85], [-4.59, 0.88, 10.46], [-6.12, 0.0, 11.7], [-4.59, 0.88, 12.32], [-6.12, 1.77, 12.95], [-4.59, 0.88, 14.2], [-6.12, 1.77, 14.82], [-6.12, 0.0, 15.45], [-6.12, 1.77, 16.69], [-6.12, 0.0, 17.32], [-4.59, 0.88, 17.94], [-6.12, 0.0, 19.19], [-4.59, 0.88, 19.82], [-6.12, 1.77, 20.44], [-4.59, 0.89, 21.71], [-6.12, 1.76, 22.36], [-6.12, 5.27, 22.97], [-6.16, 1.72, 24.26], [-6.17, 5.26, 24.89], [-4.6, 0.89, 25.55], [-6.12, 3.53, 6.86], [-7.64, 4.42, 7.34], [-4.59, 2.65, 7.96], [-7.64, 4.42, 9.21], [-7.65, 2.65, 9.85], [-6.12, 3.53, 10.46], [-7.65, 2.65, 11.7], [-6.12, 3.53, 12.32], [-7.65, 4.41, 12.95], [-6.12, 3.53, 14.2], [-7.65, 4.41, 14.82], [-7.65, 2.65, 15.45], [-7.65, 4.41, 16.69], [-7.65, 2.65, 17.32], [-6.12, 3.53, 17.94], [-7.65, 2.65, 19.19], [-6.12, 3.53, 19.82], [-7.65, 4.41, 20.44], [-6.11, 3.53, 21.7], [-7.63, 4.4, 22.29], [-7.66, 2.64, 22.92], [-7.67, 4.43, 24.17], [-7.71, 2.62, 24.88], [-6.16, 3.45, 25.43], [-1.53, 0.88, 6.86], [-3.06, 1.77, 7.34], [-9.17, 0.0, 7.96], [-3.06, 1.77, 9.21], [-3.06, 0.0, 9.85], [-1.53, 0.88, 10.46], [-3.06, 0.0, 11.7], [-1.53, 0.88, 12.32], [-3.06, 1.77, 12.95], [-1.53, 0.88, 14.2], [-3.06, 1.77, 14.82], [-3.06, 0.0, 15.45], [-3.06, 1.77, 16.69], [-3.06, 0.0, 17.32], [-1.53, 0.88, 17.94], [-3.06, 0.0, 19.19], [-1.53, 0.88, 19.82], [-3.06, 1.77, 20.44], [-1.54, 0.88, 21.66], [-3.07, 1.76, 22.31], [-3.06, 0.01, 22.93], [-3.0, 1.74, 24.23], [-3.0, 0.02, 24.9], [-1.35, 0.99, 25.42], [-3.06, 3.53, 6.86], [-4.59, 4.42, 7.34], [-1.53, 2.65, 7.96], [-4.59, 4.42, 9.21], [-4.59, 2.65, 9.85], [-3.06, 3.53, 10.46], [-4.59, 2.65, 11.7], [-3.06, 3.53, 12.32], [-4.59, 4.41, 12.95], [-3.06, 3.53, 14.2], [-4.59, 4.41, 14.82], [-4.59, 2.65, 15.45], [-4.59, 4.41, 16.69], [-4.59, 2.65, 17.32], [-3.06, 3.53, 17.94], [-4.59, 2.65, 19.19], [-3.06, 3.53, 19.82], [-4.59, 4.41, 20.44], [-3.07, 3.54, 21.68], [-4.59, 4.42, 22.35], [-4.57, 2.65, 22.99], [-4.57, 4.42, 24.3], [-4.56, 2.66, 24.89], [-2.92, 3.53, 25.31], [-7.65, 0.88, 6.86], [-9.17, 1.77, 7.34], [-6.12, 0.0, 7.96], [-9.17, 1.77, 9.21], [-9.17, 0.0, 9.85], [-7.65, 0.88, 10.46], [-0.0, 0.0, 11.7], [-7.65, 0.88, 12.32], [-9.17, 1.77, 12.95], [-7.65, 0.88, 14.2], [0.0, 1.77, 14.82], [-0.0, 0.0, 15.45], [0.0, 1.77, 16.69], [-0.0, 0.0, 17.32], [-7.65, 0.88, 17.94], [-0.0, 0.0, 19.19], [-7.65, 0.88, 19.82], [0.0, 1.77, 20.44], [-7.63, 0.88, 21.68], [-9.16, 1.77, 22.25], [-9.16, 5.29, 22.84], [-0.02, 1.75, 24.07], [-9.17, 0.01, 24.59], [-7.81, 0.83, 25.41], [-9.17, 3.53, 6.86], [-1.53, 4.42, 7.34], [-7.64, 2.65, 7.96], [-1.53, 4.42, 9.21], [-1.53, 2.65, 9.85], [-9.17, 3.53, 10.46], [-1.53, 2.65, 11.7], [-0.0, 3.53, 12.32], [-1.53, 4.41, 12.95], [-0.0, 3.53, 14.2], [-1.53, 4.41, 14.82], [-1.53, 2.65, 15.45], [-1.53, 4.41, 16.69], [-1.53, 2.65, 17.32], [-0.0, 3.53, 17.94], [-1.53, 2.65, 19.19], [0.0, 3.53, 19.82], [-1.53, 4.41, 20.44], [-9.17, 3.52, 21.66], [-1.55, 4.43, 22.25], [-1.54, 2.66, 22.86], [-1.52, 4.48, 24.09], [-1.5, 2.67, 24.62], [-0.1, 3.62, 25.19], [-8.78, 0.11, 37.6], [-6.37, 2.2, 37.6], [-7.57, 3.81, 37.94], [-7.57, 1.15, 36.35], [-6.33, 4.72, 36.37], [-8.81, 2.89, 36.37], [-6.46, 2.03, 34.76], [-8.68, 0.28, 34.76], [-5.27, 3.8, 34.77], [-5.27, 1.16, 33.28], [-8.68, 2.92, 33.28], [-6.46, 4.7, 33.28], [-8.76, 0.25, 31.71], [-6.39, 2.05, 31.72], [-7.58, 3.8, 31.73], [-7.6, 1.14, 30.23], [-6.39, 4.69, 30.28], [-8.77, 2.91, 30.23], [-6.48, 2.08, 28.72], [-8.69, 0.21, 28.63], [-5.3, 3.84, 28.69], [-5.2, 1.18, 27.24], [-8.55, 2.64, 27.26], [-6.4, 4.92, 27.29], [-4.19, 0.11, 37.6], [-1.78, 2.2, 37.6], [-2.98, 3.81, 37.94], [-2.98, 1.15, 36.35], [-1.74, 4.72, 36.37], [-4.22, 2.89, 36.37], [-1.87, 2.03, 34.76], [-4.09, 0.28, 34.76], [-0.69, 3.8, 34.77], [-0.69, 1.16, 33.28], [-4.09, 2.92, 33.28], [-1.87, 4.7, 33.28], [-4.16, 0.26, 31.72], [-1.79, 2.06, 31.72], [-2.97, 3.81, 31.73], [-2.95, 1.17, 30.25], [-1.78, 4.68, 30.23], [-4.17, 2.93, 30.28], [-1.87, 2.08, 28.67], [-4.05, 0.25, 28.73], [-0.66, 3.77, 28.53], [-0.77, 1.13, 27.13], [-4.21, 2.88, 27.25], [-2.01, 4.79, 27.3]], "relaxed_positions_A": [[-4.59, 0.88, 6.86], [-6.12, 1.77, 7.34], [-3.06, 0.0, 7.96], [-6.12, 1.77, 9.21], [-6.12, 0.0, 9.85], [-4.59, 0.88, 10.46], [-6.12, 0.0, 11.7], [-4.59, 0.88, 12.32], [-6.12, 1.77, 12.95], [-4.59, 0.88, 14.2], [-6.12, 1.77, 14.82], [-6.12, 0.0, 15.45], [-6.12, 1.77, 16.69], [-6.12, 0.0, 17.32], [-4.59, 0.88, 17.94], [-6.12, 0.0, 19.19], [-4.59, 0.88, 19.82], [-6.12, 1.77, 20.44], [-4.59, 0.89, 21.72], [-6.12, 1.76, 22.38], [-6.13, 5.27, 22.96], [-6.15, 1.72, 24.3], [-6.18, 5.26, 24.93], [-4.59, 0.87, 25.56], [-6.12, 3.53, 6.86], [-7.64, 4.42, 7.34], [-4.59, 2.65, 7.96], [-7.64, 4.42, 9.21], [-7.65, 2.65, 9.85], [-6.12, 3.53, 10.46], [-7.65, 2.65, 11.7], [-6.12, 3.53, 12.32], [-7.65, 4.41, 12.95], [-6.12, 3.53, 14.2], [-7.65, 4.41, 14.82], [-7.65, 2.65, 15.45], [-7.65, 4.41, 16.69], [-7.65, 2.65, 17.32], [-6.12, 3.53, 17.94], [-7.65, 2.65, 19.19], [-6.12, 3.53, 19.82], [-7.65, 4.41, 20.44], [-6.11, 3.53, 21.71], [-7.63, 4.4, 22.3], [-7.66, 2.65, 22.92], [-7.68, 4.43, 24.2], [-7.72, 2.63, 24.93], [-6.15, 3.45, 25.45], [-1.53, 0.88, 6.86], [-3.06, 1.77, 7.34], [-9.17, 0.0, 7.96], [-3.06, 1.77, 9.21], [-3.06, 0.0, 9.85], [-1.53, 0.88, 10.46], [-3.06, 0.0, 11.7], [-1.53, 0.88, 12.32], [-3.06, 1.77, 12.95], [-1.53, 0.88, 14.2], [-3.06, 1.77, 14.82], [-3.06, 0.0, 15.45], [-3.06, 1.77, 16.69], [-3.06, 0.0, 17.32], [-1.53, 0.88, 17.94], [-3.06, 0.0, 19.19], [-1.53, 0.88, 19.82], [-3.06, 1.77, 20.44], [-1.54, 0.88, 21.67], [-3.07, 1.76, 22.31], [-3.06, 0.01, 22.93], [-3.01, 1.75, 24.26], [-3.01, 0.02, 24.92], [-1.36, 0.99, 25.42], [-3.06, 3.53, 6.86], [-4.59, 4.42, 7.34], [-1.53, 2.65, 7.96], [-4.59, 4.42, 9.21], [-4.59, 2.65, 9.85], [-3.06, 3.53, 10.46], [-4.59, 2.65, 11.7], [-3.06, 3.53, 12.32], [-4.59, 4.41, 12.95], [-3.06, 3.53, 14.2], [-4.59, 4.41, 14.82], [-4.59, 2.65, 15.45], [-4.59, 4.41, 16.69], [-4.59, 2.65, 17.32], [-3.06, 3.53, 17.94], [-4.59, 2.65, 19.19], [-3.06, 3.53, 19.82], [-4.59, 4.41, 20.44], [-3.07, 3.54, 21.69], [-4.59, 4.42, 22.36], [-4.57, 2.65, 22.99], [-4.58, 4.42, 24.31], [-4.55, 2.67, 24.92], [-2.94, 3.54, 25.33], [-7.65, 0.88, 6.86], [-9.17, 1.77, 7.34], [-6.12, 0.0, 7.96], [-9.17, 1.77, 9.21], [-9.17, 0.0, 9.85], [-7.65, 0.88, 10.46], [0.0, 0.0, 11.7], [-7.65, 0.88, 12.32], [-9.17, 1.77, 12.95], [-7.65, 0.88, 14.2], [0.0, 1.77, 14.82], [0.0, 0.0, 15.45], [0.0, 1.77, 16.69], [0.0, 0.0, 17.32], [-7.65, 0.88, 17.94], [0.0, 0.0, 19.19], [-7.65, 0.88, 19.82], [0.0, 1.77, 20.44], [-7.64, 0.88, 21.69], [-9.16, 1.78, 22.26], [-9.17, 5.3, 22.87], [-0.02, 1.77, 24.11], [-9.18, 0.01, 24.63], [-7.81, 0.85, 25.43], [-9.17, 3.53, 6.86], [-1.53, 4.42, 7.34], [-7.64, 2.65, 7.96], [-1.53, 4.42, 9.21], [-1.53, 2.65, 9.85], [-9.17, 3.53, 10.46], [-1.53, 2.65, 11.7], [0.0, 3.53, 12.32], [-1.53, 4.41, 12.95], [0.0, 3.53, 14.2], [-1.53, 4.41, 14.82], [-1.53, 2.65, 15.45], [-1.53, 4.41, 16.69], [-1.53, 2.65, 17.32], [0.0, 3.53, 17.94], [-1.53, 2.65, 19.19], [0.0, 3.53, 19.82], [-1.53, 4.41, 20.44], [-9.17, 3.53, 21.67], [-1.55, 4.43, 22.26], [-1.54, 2.67, 22.88], [-1.52, 4.48, 24.12], [-1.51, 2.68, 24.66], [-0.11, 3.63, 25.24], [-8.77, 0.1, 37.65], [-6.35, 2.19, 37.65], [-7.55, 3.8, 37.98], [-7.56, 1.14, 36.39], [-6.32, 4.7, 36.41], [-8.8, 2.88, 36.42], [-6.45, 2.02, 34.8], [-8.67, 0.27, 34.8], [-5.26, 3.79, 34.81], [-5.26, 1.14, 33.32], [-8.66, 2.9, 33.33], [-6.45, 4.68, 33.33], [-8.76, 0.24, 31.76], [-6.38, 2.03, 31.76], [-7.56, 3.79, 31.76], [-7.6, 1.12, 30.26], [-6.38, 4.68, 30.29], [-8.77, 2.92, 30.27], [-6.46, 2.05, 28.75], [-8.66, 0.19, 28.65], [-5.27, 3.8, 28.7], [-5.2, 1.16, 27.26], [-8.53, 2.67, 27.32], [-6.41, 4.88, 27.36], [-4.18, 0.1, 37.65], [-1.77, 2.19, 37.65], [-2.97, 3.8, 37.98], [-2.97, 1.14, 36.39], [-1.73, 4.7, 36.41], [-4.21, 2.88, 36.42], [-1.86, 2.02, 34.8], [-4.08, 0.27, 34.8], [-0.67, 3.79, 34.81], [-0.67, 1.14, 33.32], [-4.08, 2.9, 33.33], [-1.86, 4.68, 33.33], [-4.14, 0.26, 31.77], [-1.78, 2.04, 31.77], [-2.96, 3.8, 31.76], [-2.93, 1.16, 30.28], [-1.75, 4.65, 30.27], [-4.16, 2.91, 30.31], [-1.88, 2.07, 28.69], [-4.04, 0.24, 28.77], [-0.65, 3.76, 28.57], [-0.73, 1.11, 27.16], [-4.14, 2.83, 27.33], [-2.0, 4.77, 27.32]], "largest_force_eV_per_A": 0.055}, "notes_on_the_results": {"warnings": ["The comparison with measurements ranked the pairs of endings by their works of separation less the learned potential's costs of cutting their faces, and wasn't repeated with this ranking."]}, "run_times": ["structure search with the learned potential PET-MAD and D3 (192 atoms): 407 s on 16 vCPUs (AMD EPYC).", "r²SCAN+rVV10 potentials and edges of a bulk crystal in our DFT code (3 atoms): 4 s on 16 vCPUs (AMD EPYC).", "HSE06 band edges of a bulk crystal in our DFT code (3 atoms): 5 s on 16 vCPUs (AMD EPYC).", "r²SCAN+rVV10 relaxation of a slab in our DFT code, 5 runs (48 to 192 atoms): 52 to 1,116 s each on 16 vCPUs (AMD EPYC).", "r²SCAN+rVV10 single point of a slab in our DFT code, 5 runs (48 to 192 atoms): 18 to 216 s each on 16 vCPUs (AMD EPYC).", "r²SCAN+rVV10 single points of two or three slabs that differ in their far faces, for the ranking, in our DFT code (24 to 36 atoms): 113 s on 16 vCPUs (Intel Xeon).", "HSE06 band edges of Be₂C, at listed points and over the zone, in our DFT code (3 atoms): 7 s on 16 vCPUs (AMD EPYC)."]}